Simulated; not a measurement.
{"subject": "Diffusion of Si along the coincidence interface of Rh(111) with N-terminated TiN(111)", "series": ["Solutes and the host's own atoms diffusing along the coincidence interface of Rh(111) with N-terminated TiN(111), in which the moving element changes", "Diffusion of Si along interfaces of Rh (fcc), in which the liner or cap changes"], "method": "Plane-wave PAW r²SCAN, at a cutoff of 510 eV, with no spin–orbit coupling, zero-point energy, tunnelling or entropy. The periodic cell has 187 sites and one defect, 10.7 Å from its images. Its size is fixed, as are the atoms at its second interface, 12.7 Å away through the Rh and 9.0 Å on the other side. The perfect crystal's cell has 108 sites, and meshes that are about as dense. A learned potential proposed the defect's forms and the hops between them, some of several atoms at once, from 4.5 Å into the Rh, where heights are negative, to 1.0 Å beyond the interface. The guest wasn't tried on the sites of the TiN or inside that, where it may lie lower. An optimiser of ours then relaxed on r²SCAN's forces the forms that might be lowest, and the forms and saddles of the lowest routes, aiming at 0.03 eV/Å, on 4 k-points and with a Gaussian smearing of 0.25 eV. Those runs had no spin. It passed by those of the host's hops that the potential, corrected by the case's DFT results, put about 0.3 eV or more under their route's top. Hops in which atoms pass from site to site in a ring round the cell were left out. Each relaxed hop was traced from end to end, in steps that move no atom by more than about 1 Å, so a short one may have no points but its ends and its top. No frequencies were calculated. Each energy is a single point on 25 k-points, with a search for lower electronic states, extrapolated from a smearing of 0.15 eV. There the program solves a few k-points and interpolates to the rest, and the search's trials take a coarser mesh. The other methods are such single points on r²SCAN's deciding structures, on 25 k-points, scaled to their own volume of Rh: PBEsol (480 eV, lengths × 0.9943) and RPBE (480 eV, lengths × 1.0142). Lengths, charges and moments are r²SCAN's. A route is a chain of hops that carries Si on without end, at least partly along the named direction, and its migration barrier is its highest point over that defect's lowest form. A guest and its vacancy or extra atom travel together, within about half the cell's width, so routes on which they part are left out. Each activation energy counts from the lowest state in its own cell, so where the interface binds the mover it can have a higher one than the crystal and still carry more. An activation energy adds the cost of forming that defect from the lowest state of Si in the same cell, with the host's atoms taken from or given to the perfect crystal.", "known_errors": "In random cases without a gap, a second search, twice as hard and on another potential, changed the easiest direction's value by 0.03 eV on average (2% of the mean value), and by over 0.1 eV in 4 of 32, and the other direction's by 0.02 eV on average (1% of the mean value), and by over 0.1 eV in 3 of 32. In tests, mostly of metals' grain boundaries, a new search in a cell of about twice the area changed the easiest direction's value by 0.15 eV on average (8% of the mean value), and by over 0.1 eV in 7 of 12, and the other direction's by 0.13 eV on average (6% of the mean value), and by over 0.1 eV in 3 of 11. One ordered boundary or interface at 0 K isn't a real one, which is more disordered and has many routes.", "lab_check": "This sort missed its lab check, of activation energies along wires' interfaces. Differences between liners or caps were off by 0.39 eV, or 128% of their measured size. Real liners and caps are often amorphous, and ours are crystals.", "clean_interface": {"method": "r²SCAN", "surface_cells_of_wire_and_partner": [16, 13], "angle_between_their_shortest_lattice_vectors_deg": 13.9, "wire_strain_percent": 0, "partner_principal_strains_percent": [-0.4, -0.4], "wire_thickness_A": 12.7, "partner_thickness_A": 8.9, "wire_atoms_in_a_full_layer": 16, "wire_atoms_added_at_the_interface": 0, "wires_outer_layers": [{"atoms": 16, "spacing_from_the_partners_first_layer_A": 1.83}], "pairs_across_the_interface": {"Rh-N": {"shortest_A": 1.98, "within_2.56_A": {"pairs_per_nm2": 19.0, "mean_A": 2.12}}, "Rh-Ti": {"shortest_A": 2.86, "within_3.62_A": {"pairs_per_nm2": 33.0, "mean_A": 3.22}}}, "work_of_separation_J_m2": 2.13, "work_of_parting_one_layer_within_the_wire_J_m2": 4.41, "found_by": "learned potentials' searches over translations and the number of the wire's atoms, with the lowest forms relaxed in r²SCAN. The orientation and termination were chosen, and the interface was kept sharp."}, "in_the_perfect_crystal": [{"defect": "Si on a site", "searched": {"PET-MAD": {"starts": 5, "forms": 1}, "r²SCAN": {"forms": 1}}, "forms": [{"form": "A", "Si": {"neighbours_A": {"Rh": [2.66, 2.66, 2.66, 2.66, 2.66, 2.66, 2.66, 2.66, 2.66, 2.66, 2.66, 2.66]}, "next_atom_beyond_those_A": 3.8, "Voronoi_volume_A3": 13.3, "from_the_nearest_Rh_site_A": 0.0, "Bader_charge_e": 0.66}, "over_the_lowest_form_eV": {"r²SCAN": 0.0}}], "lowest_form_over_the_lowest_state_of_Si_here_eV": {"r²SCAN": 0.0, "PBEsol": 0.0, "RPBE": 0.0}}, {"defect": "Si in place of Rh, with one Rh vacancy", "searched": {"PET-MAD": {"starts": 20, "forms": 5, "paths": 9}, "r²SCAN": {"forms": 1, "paths": 2}}, "forms": [{"form": "A", "Si": {"neighbours_A": {"Rh": [2.6, 2.6, 2.6, 2.6, 2.66, 2.66, 2.68, 2.68, 2.68, 2.68, 2.69]}, "next_atom_beyond_those_A": 3.75, "Voronoi_volume_A3": 14.1, "from_the_nearest_Rh_site_A": 0.04, "Bader_charge_e": 0.65}, "emptiest_Rh_site_before_it_was_emptied": {"neighbours_A": {"Rh": [2.69, 2.69, 2.69, 2.69, 2.69, 2.69, 2.69, 2.69, 2.69, 2.69, 2.69, 2.69]}, "next_atom_beyond_those_A": 3.8, "Voronoi_volume_A3": 13.7}, "nearest_atom_to_that_site_now_A": 2.61, "Si_to_that_A": 2.65, "over_the_lowest_form_eV": {"r²SCAN": 0.0}}], "lowest_form_over_the_lowest_state_of_Si_here_eV": {"r²SCAN": 1.71, "PBEsol": 1.93, "RPBE": 1.59}, "main_hops": [{"hop": 1, "between_forms": ["A", "A"], "atoms_that_move_A": [["Si", 2.61]], "Si_at_the_top": {"neighbours_A": {"Rh": [2.32, 2.32, 2.32, 2.32]}, "next_atom_beyond_those_A": 2.95, "Voronoi_volume_A3": 16.3, "Bader_charge_e": 1.23}, "top_over_its_two_ends_eV": {"r²SCAN": [0.42, 0.42]}, "top_over_the_lowest_form_eV": {"r²SCAN": 0.42}}, {"hop": 2, "between_forms": ["A", "A"], "atoms_that_move_A": [["Rh", 2.55]], "Rh_at_the_top": {"neighbours_A": {"Si": [2.28], "Rh": [2.44, 2.51, 2.71, 2.71, 2.72]}, "next_atom_beyond_those_A": 3.19, "Voronoi_volume_A3": 17.2, "Bader_charge_e": -0.29}, "top_over_its_two_ends_eV": {"r²SCAN": [1.15, 1.15]}, "top_over_the_lowest_form_eV": {"r²SCAN": 1.15}}], "lowest_route_in_any_direction": {"hops_in_a_repeat": 4, "repeat_A": 2.69, "highest_hop": 2, "migration_barrier_eV": {"r²SCAN": 1.15, "PBEsol": 1.31, "RPBE": 1.03}}}, {"defect": "Si as an interstitial, or on a site beside an interstitial Rh atom", "not_calculated": "The learned potential put this defect's forms, and any routes that it found, over 1 eV above another's."}], "at_the_interface": [{"defect": "Si on a site", "searched": {"PET-MAD": {"starts": 28, "forms": 12}, "r²SCAN": {"forms": 10}}, "forms": [{"form": "A", "Si": {"height_A": -3.01, "neighbours_A": {"Rh": [2.58, 2.58, 2.58, 2.62, 2.62, 2.62, 2.69, 2.69, 2.7, 2.72, 2.73, 2.73]}, "next_atom_beyond_those_A": 3.8, "Voronoi_volume_A3": 13.2, "from_the_nearest_Rh_site_A": 0.11, "Bader_charge_e": 0.73}, "over_the_lowest_form_eV": {"r²SCAN": 0.0}}, {"form": "B", "Si": {"height_A": -3.03, "neighbours_A": {"Rh": [2.53, 2.55, 2.62, 2.63, 2.63, 2.65, 2.69, 2.7, 2.71, 2.71, 2.71, 2.73]}, "next_atom_beyond_those_A": 3.65, "Voronoi_volume_A3": 13.2, "from_the_nearest_Rh_site_A": 0.08, "Bader_charge_e": 0.72}, "over_the_lowest_form_eV": {"r²SCAN": 0.1}}], "lowest_form_over_the_lowest_state_of_Si_here_eV": {"r²SCAN": 0.0, "PBEsol": 0.0, "RPBE": 0.0}}, {"defect": "Si in place of Rh, with one Rh vacancy", "searched": {"PET-MAD": {"starts": 292, "forms": 266, "paths": 269}, "r²SCAN": {"forms": 22, "paths": 8, "further_tops_looked_at": 8}}, "forms": [{"form": "A", "Si": {"height_A": -3.06, "neighbours_A": {"Rh": [2.47, 2.49, 2.6, 2.64, 2.68, 2.68, 2.68, 2.69, 2.7, 2.72, 2.72]}, "next_atom_beyond_those_A": 3.71, "Voronoi_volume_A3": 13.8, "from_the_nearest_Rh_site_A": 0.05, "Bader_charge_e": 0.75}, "emptiest_Rh_site_before_it_was_emptied": {"height_A": -0.93, "neighbours_A": {"N": [2.14]}, "next_atom_beyond_those_A": 2.58, "Voronoi_volume_A3": 13.0}, "nearest_atom_to_that_site_now_A": 2.18, "Si_to_that_A": 2.7, "over_the_lowest_form_eV": {"r²SCAN": 0.0}}, {"form": "B", "Si": {"height_A": -3.13, "neighbours_A": {"Rh": [2.41, 2.58, 2.6, 2.61, 2.64, 2.65, 2.66, 2.66, 2.67, 2.78, 2.79]}, "next_atom_beyond_those_A": 3.72, "Voronoi_volume_A3": 13.7, "from_the_nearest_Rh_site_A": 0.15, "Bader_charge_e": 0.74}, "emptiest_Rh_site_before_it_was_emptied": {"height_A": -0.93, "neighbours_A": {"N": [2.14]}, "next_atom_beyond_those_A": 2.58, "Voronoi_volume_A3": 13.0}, "nearest_atom_to_that_site_now_A": 2.12, "Si_to_that_A": 2.6, "over_the_lowest_form_eV": {"r²SCAN": 0.06}}, {"form": "C", "Si": {"height_A": -0.92, "neighbours_A": {"N": [1.82]}, "next_atom_beyond_those_A": 2.45, "Voronoi_volume_A3": 13.1, "from_the_nearest_Rh_site_A": 0.1, "Bader_charge_e": 1.29}, "emptiest_Rh_site_before_it_was_emptied": {"height_A": -0.93, "neighbours_A": {"N": [2.14]}, "next_atom_beyond_those_A": 2.58, "Voronoi_volume_A3": 13.0}, "nearest_atom_to_that_site_now_A": 2.17, "Si_to_that_A": 2.59, "over_the_lowest_form_eV": {"r²SCAN": 0.13}}, {"form": "D", "Si": {"height_A": -1.0, "neighbours_A": {"N": [1.93]}, "next_atom_beyond_those_A": 2.39, "Voronoi_volume_A3": 12.4, "from_the_nearest_Rh_site_A": 0.21, "Bader_charge_e": 1.38}, "emptiest_Rh_site_before_it_was_emptied": {"height_A": -0.93, "neighbours_A": {"N": [2.14]}, "next_atom_beyond_those_A": 2.58, "Voronoi_volume_A3": 13.0}, "nearest_atom_to_that_site_now_A": 2.15, "Si_to_that_A": 2.61, "over_the_lowest_form_eV": {"r²SCAN": 0.22}}, {"form": "E", "Si": {"height_A": -0.9, "neighbours_A": {"N": [1.75]}, "next_atom_beyond_those_A": 2.29, "Voronoi_volume_A3": 15.0, "from_the_nearest_Rh_site_A": 1.24, "Bader_charge_e": 1.7}, "emptiest_Rh_site_before_it_was_emptied": {"height_A": -0.86, "neighbours_A": {"N": [2.24, 2.27]}, "next_atom_beyond_those_A": 2.58, "Voronoi_volume_A3": 12.8}, "nearest_atom_to_that_site_now_A": 1.35, "Si_to_that_A": 1.35, "over_the_lowest_form_eV": {"r²SCAN": 0.33}}, {"form": "F", "Si": {"height_A": -0.97, "neighbours_A": {"N": [1.89]}, "next_atom_beyond_those_A": 2.48, "Voronoi_volume_A3": 13.1, "from_the_nearest_Rh_site_A": 0.23, "Bader_charge_e": 1.32}, "emptiest_Rh_site_before_it_was_emptied": {"height_A": -0.91, "neighbours_A": {"N": [2.13, 2.68, 2.76], "Rh": [2.61, 2.64, 2.66, 2.68, 2.68, 2.7, 2.71, 2.75, 2.81], "Ti": [2.86]}, "next_atom_beyond_those_A": 3.67, "Voronoi_volume_A3": 12.9}, "nearest_atom_to_that_site_now_A": 2.16, "Si_to_that_A": 2.52, "over_the_lowest_form_eV": {"r²SCAN": 0.41}}, {"form": "G", "Si": {"height_A": -0.99, "neighbours_A": {"N": [1.96]}, "next_atom_beyond_those_A": 2.4, "Voronoi_volume_A3": 12.0, "from_the_nearest_Rh_site_A": 0.24, "Bader_charge_e": 1.3}, "emptiest_Rh_site_before_it_was_emptied": {"height_A": -0.91, "neighbours_A": {"N": [2.13, 2.68, 2.76], "Rh": [2.61, 2.64, 2.66, 2.68, 2.68, 2.7, 2.71, 2.75, 2.81], "Ti": [2.86]}, "next_atom_beyond_those_A": 3.67, "Voronoi_volume_A3": 12.9}, "nearest_atom_to_that_site_now_A": 1.97, "Si_to_that_A": 2.77, "over_the_lowest_form_eV": {"r²SCAN": 0.51}}], "lowest_form_over_the_lowest_state_of_Si_here_eV": {"r²SCAN": 0.36, "PBEsol": 0.64, "RPBE": 0.23}, "main_hops": [{"hop": 1, "between_forms": ["D", "E"], "atoms_that_move_A": [["Rh", 2.92], ["Si", 1.04]], "Si_at_the_top": {"height_A": -1.4, "neighbours_A": {"Rh": [2.27, 2.31, 2.36, 2.36, 2.44, 2.49, 2.57, 2.7], "N": [2.84]}, "next_atom_beyond_those_A": 2.97, "Voronoi_volume_A3": 12.0, "Bader_charge_e": 1.37}, "top_over_its_two_ends_eV": {"r²SCAN": [0.82, 0.71]}, "top_over_the_lowest_form_eV": {"r²SCAN": 1.05}}, {"hop": 2, "between_forms": ["one that isn't listed", "one that isn't listed"], "atoms_that_move_A": [["Rh", 2.55]], "Rh_at_the_top": {"height_A": -0.7, "neighbours_A": {"N": [2.15, 2.26], "Si": [2.22]}, "next_atom_beyond_those_A": 2.59, "Voronoi_volume_A3": 14.7, "Bader_charge_e": -0.05}, "top_over_the_lowest_form_eV": {"r²SCAN": 1.36}}, {"hop": 3, "between_forms": ["F", "G"], "atoms_that_move_A": [["Rh", 2.6], ["Rh", 0.81]], "Rh_at_the_top": {"height_A": -0.95, "neighbours_A": {"N": [2.03]}, "next_atom_beyond_those_A": 2.45, "Voronoi_volume_A3": 15.6, "Bader_charge_e": 0.09}, "top_over_its_two_ends_eV": {"r²SCAN": [0.99, 0.89]}, "top_over_the_lowest_form_eV": {"r²SCAN": 1.4}}], "lowest_route_along_[-101]": {"hops_in_a_repeat": 18, "repeat_A": {"[-101]": 5.37, "[1-21]": 9.31}, "highest_hop": 3, "migration_barrier_eV": {"r²SCAN": 1.4, "PBEsol": 1.65, "RPBE": 1.2}}, "lowest_route_along_[1-21]": {"hops_in_a_repeat": 18, "repeat_A": {"[-101]": 5.37, "[1-21]": 9.31}, "highest_hop": 3, "migration_barrier_eV": {"r²SCAN": 1.4, "PBEsol": 1.65, "RPBE": 1.2}}}, {"defect": "Si as an interstitial, or on a site beside an interstitial Rh atom", "not_calculated": "The learned potential put this defect's forms, and any routes that it found, over 1 eV above another's."}], "result": {"in the perfect crystal": {"carried_in_r²SCAN_by": "Si in place of Rh, with one Rh vacancy", "activation_energy_eV": {"r²SCAN": 2.85, "PBEsol": 3.24, "RPBE": 2.62}}, "along [-101]": {"carried_in_r²SCAN_by": "Si in place of Rh, with one Rh vacancy", "activation_energy_eV": {"r²SCAN": 1.76, "PBEsol": 2.29, "RPBE": 1.43}}, "along [1-21]": {"carried_in_r²SCAN_by": "Si in place of Rh, with one Rh vacancy", "activation_energy_eV": {"r²SCAN": 1.76, "PBEsol": 2.29, "RPBE": 1.43}}, "segregation_energy_eV_negative_if_bound": {"r²SCAN": -0.26, "PBEsol": -0.19, "RPBE": -0.21}, "easiest_top_over_the_lowest_state_in_the_perfect_crystal_eV": {"r²SCAN": 1.5, "PBEsol": 2.11, "RPBE": 1.22}, "easiest_direction_less_the_perfect_crystal_eV": {"r²SCAN": -1.09, "PBEsol": -0.95, "RPBE": -1.19}, "agreement": "The methods agree on the sign. In r²SCAN, PBEsol and RPBE the activation energy is lower along the interface. They span 0.24 eV, or 20% of the largest.", "with_the_segregation_energy_counted": {"about": "That difference plus the segregation energy is the change in the activation energy of the flux of Si, while it's dilute and in equilibrium with the perfect crystal. A strongly bound one soon fills its sites, and then gains less.", "easiest_direction_less_the_perfect_crystal_eV": {"r²SCAN": -1.35, "PBEsol": -1.14, "RPBE": -1.4}, "agreement": "The methods agree on the sign. In r²SCAN, PBEsol and RPBE that flux has a lower activation energy along the interface. They span 0.26 eV, or 19% of the largest."}, "log10_rates": {"about": "The common logarithm of (kT/h) exp(−E/kT), per second, with that activation energy as E. The prefactor is assumed, and entropies and correlation are left out, so it may be off by a few powers of ten.", "at_100_C": {"easiest direction": {"r²SCAN": -10.9, "PBEsol": -18.0, "RPBE": -6.4, "spread": 11.6}, "perfect crystal": {"r²SCAN": -25.6, "PBEsol": -30.9, "RPBE": -22.5, "spread": 8.4}}, "at_400_C": {"easiest direction": {"r²SCAN": -0.0, "PBEsol": -4.0, "RPBE": 2.4, "spread": 6.4}, "perfect crystal": {"r²SCAN": -8.2, "PBEsol": -11.1, "RPBE": -6.5, "spread": 4.6}}}}, "structures": {"of": "Si in place of Rh, with one Rh vacancy, at the interface, relaxed in r²SCAN", "cell_A": [[10.7495, 0.0, 0.0], [-5.3747, 9.3093, 0.0], [-5.3747, 3.1031, 21.6533]], "interface_at_z_A": 10.83, "symbols": "Ti Ti Ti Ti Ti Ti Ti Ti Ti Ti Ti Ti Ti N N N N N N N N N N N N N Rh Rh Rh Rh Rh Rh Rh Rh Rh Rh Rh Rh Rh Rh Rh Rh N N N N N N N N N N N N N Ti Ti Ti Ti Ti Ti Ti Ti Ti Ti Ti Ti Ti N N N N N N N N N N N N N Ti Ti Ti Ti Ti Ti Ti Ti Ti Ti Ti Ti Ti N N N N N N N N N N N N N Rh Rh Rh Rh Rh Rh Rh Rh Rh Rh Rh Rh Rh Rh Rh Rh Rh Rh Rh Rh Rh Rh Rh Rh Rh Rh Rh Rh Rh Rh Rh Rh Rh Rh Rh Rh Rh Rh Rh Rh Rh Rh Rh Rh Rh Rh Rh Rh Rh Rh Rh Rh Rh Rh Rh Rh Rh Rh Rh Rh Rh Rh Rh Rh Rh Rh Rh Rh Rh Rh Rh Rh Rh Rh Rh Rh Rh Rh Si", "lowest_form_A": [[-1.63, 6.72, 17.83], [-3.73, 8.83, 17.93], [-4.52, 5.94, 17.79], [-5.84, 10.97, 17.79], [-6.61, 8.07, 17.83], [3.3, 5.22, 17.79], [-2.48, 3.81, 17.78], [-8.7, 10.27, 17.78], [1.26, 7.42, 17.79], [0.38, 4.55, 17.79], [5.37, 3.11, 17.78], [-0.82, 9.6, 17.79], [-2.95, 11.71, 17.83], [-3.28, 7.12, 18.84], [-5.44, 9.3, 18.84], [-6.2, 6.38, 18.72], [-7.46, 11.47, 18.85], [2.49, 8.59, 18.72], [1.65, 5.73, 18.67], [-4.15, 4.29, 18.85], [0.42, 10.74, 18.85], [-0.37, 7.92, 18.72], [-1.25, 5.03, 18.72], [3.7, 3.57, 18.72], [-2.47, 10.08, 18.84], [0.76, 2.89, 18.72], [-5.03, 3.46, 20.6], [-6.44, 5.83, 20.63], [-7.84, 8.12, 20.63], [-9.17, 10.39, 20.6], [-2.36, 3.34, 20.6], [-3.79, 5.76, 20.55], [-5.13, 8.16, 20.62], [-6.36, 10.42, 20.55], [0.4, 3.37, 20.63], [-1.06, 5.63, 20.63], [-2.45, 7.96, 20.62], [-3.61, 10.38, 20.62], [3.08, 3.44, 20.63], [1.65, 5.73, 20.65], [0.23, 7.99, 20.63], [-1.03, 10.32, 20.55], [-2.01, 2.17, 11.67], [-4.12, 4.38, 11.68], [0.39, 10.76, 11.6], [4.55, 6.46, 11.79], [3.7, 3.59, 11.76], [-2.52, 10.05, 11.71], [2.53, 8.59, 11.79], [1.65, 5.75, 11.84], [0.8, 2.89, 11.8], [-5.38, 9.32, 11.67], [-0.4, 7.92, 11.79], [-1.24, 5.1, 11.81], [-3.31, 7.22, 11.72], [-0.84, 3.41, 12.7], [-2.92, 5.56, 12.72], [7.02, 2.68, 12.56], [-4.97, 7.68, 12.75], [4.96, 4.77, 12.65], [4.14, 1.9, 12.66], [-7.0, 9.82, 12.74], [2.91, 6.93, 12.73], [2.06, 4.06, 12.71], [-4.14, 10.52, 12.74], [0.86, 9.11, 12.64], [0.01, 6.26, 12.73], [-2.08, 8.39, 12.74], [-2.49, 3.84, 14.02], [-4.54, 5.99, 14.06], [5.38, 3.12, 14.0], [-6.61, 8.13, 14.07], [3.31, 5.26, 14.08], [2.48, 2.4, 14.06], [2.06, 10.29, 14.01], [1.24, 7.43, 14.08], [0.41, 4.55, 14.08], [-5.79, 10.99, 14.06], [-0.83, 9.58, 14.04], [-1.66, 6.72, 14.08], [-3.73, 8.85, 14.07], [-1.27, 5.04, 15.26], [-3.3, 7.19, 15.3], [-4.14, 4.3, 15.22], [-5.37, 9.31, 15.3], [-6.18, 6.44, 15.26], [3.73, 3.56, 15.24], [-7.46, 11.48, 15.24], [2.5, 8.62, 15.25], [1.65, 5.74, 15.26], [0.8, 2.86, 15.26], [0.43, 10.76, 15.22], [-0.41, 7.92, 15.26], [-2.5, 10.05, 15.28], [-2.9, 5.49, 16.46], [-4.96, 7.65, 16.5], [4.97, 4.77, 16.45], [-7.04, 9.8, 16.46], [2.89, 6.93, 16.43], [2.06, 4.06, 16.43], [-3.73, 2.64, 16.46], [0.82, 9.1, 16.45], [-0.01, 6.22, 16.43], [-0.84, 3.35, 16.45], [-1.23, 11.23, 16.46], [-2.08, 8.37, 16.5], [-4.14, 10.5, 16.5], [-3.74, 8.82, 1.16], [0.28, 1.84, 1.14], [-1.07, 4.19, 1.16], [-2.41, 6.52, 1.14], [-1.03, 8.83, 1.14], [2.97, 1.81, 1.14], [1.61, 4.15, 1.14], [0.3, 6.53, 1.15], [1.68, 8.82, 1.16], [5.68, 1.83, 1.16], [4.32, 4.13, 1.16], [3.02, 6.47, 1.14], [4.36, 8.82, 1.14], [8.36, 1.84, 1.16], [7.01, 4.16, 1.16], [5.67, 6.48, 1.14], [-2.4, 8.04, 3.34], [1.64, 1.06, 3.33], [0.3, 3.38, 3.33], [-1.06, 5.71, 3.36], [0.29, 8.02, 3.33], [4.32, 1.05, 3.34], [2.97, 3.38, 3.34], [1.64, 5.7, 3.35], [2.98, 8.03, 3.35], [7.01, 1.05, 3.35], [5.66, 3.38, 3.35], [4.32, 5.71, 3.34], [-5.08, 8.03, 3.33], [-1.05, 1.05, 3.34], [-2.39, 3.38, 3.34], [-3.74, 5.71, 3.34], [-1.06, 7.26, 5.54], [-2.41, 9.58, 5.54], [1.63, 2.6, 5.53], [0.28, 4.92, 5.53], [1.62, 7.26, 5.53], [0.28, 9.6, 5.56], [4.33, 2.58, 5.56], [2.99, 4.92, 5.53], [4.32, 7.24, 5.54], [2.98, 9.58, 5.54], [7.0, 2.58, 5.56], [5.67, 4.91, 5.54], [-3.74, 7.24, 5.55], [-5.08, 9.57, 5.55], [-1.05, 2.6, 5.52], [-2.41, 4.91, 5.54], [0.27, 6.47, 7.72], [-1.1, 8.8, 7.73], [2.97, 1.85, 7.72], [1.65, 4.15, 7.71], [2.97, 6.47, 7.72], [1.58, 8.8, 7.7], [4.36, 4.14, 7.74], [5.68, 6.45, 7.76], [4.31, 8.78, 7.74], [8.37, 1.78, 7.73], [-3.77, 4.07, 7.78], [-2.41, 6.42, 7.74], [-3.74, 8.78, 7.72], [0.31, 1.78, 7.73], [-1.05, 4.11, 7.72], [1.62, 5.71, 9.86], [0.17, 8.01, 9.88], [-0.97, 10.49, 9.79], [3.05, 3.43, 9.87], [4.31, 5.8, 9.91], [2.87, 8.07, 9.89], [1.53, 10.42, 9.8], [-3.79, 5.49, 9.98], [-5.11, 8.09, 9.92], [-6.48, 10.32, 9.98], [-2.37, 3.26, 9.91], [-1.08, 5.59, 9.88], [-2.5, 7.89, 9.94], [-3.59, 10.32, 9.95], [0.37, 3.3, 9.89], [5.66, 1.84, 7.77]], "top_of_the_easiest_route_A": [[-1.63, 6.72, 17.83], [-3.73, 8.83, 17.93], [-4.52, 5.94, 17.79], [-5.84, 10.97, 17.79], [-6.61, 8.07, 17.83], [3.3, 5.22, 17.79], [-2.48, 3.81, 17.78], [-8.7, 10.27, 17.78], [1.26, 7.42, 17.79], [0.38, 4.55, 17.79], [5.37, 3.11, 17.78], [-0.82, 9.6, 17.79], [-2.95, 11.71, 17.83], [-3.28, 7.12, 18.84], [-5.44, 9.3, 18.84], [-6.2, 6.38, 18.72], [-7.46, 11.47, 18.85], [2.49, 8.59, 18.72], [1.65, 5.73, 18.67], [-4.15, 4.29, 18.85], [0.42, 10.74, 18.85], [-0.37, 7.92, 18.72], [-1.25, 5.03, 18.72], [3.7, 3.57, 18.72], [-2.47, 10.08, 18.84], [0.76, 2.89, 18.72], [-5.03, 3.46, 20.6], [-6.44, 5.83, 20.63], [-7.84, 8.12, 20.63], [-9.17, 10.39, 20.6], [-2.36, 3.34, 20.6], [-3.79, 5.76, 20.55], [-5.13, 8.16, 20.62], [-6.36, 10.42, 20.55], [0.4, 3.37, 20.63], [-1.06, 5.63, 20.63], [-2.45, 7.96, 20.62], [-3.61, 10.38, 20.62], [3.08, 3.44, 20.63], [1.65, 5.73, 20.65], [0.23, 7.99, 20.63], [-1.03, 10.32, 20.55], [-2.04, 2.13, 11.69], [-4.19, 4.27, 11.76], [0.38, 10.68, 11.68], [4.54, 6.4, 11.86], [3.67, 3.53, 11.8], [-2.48, 9.99, 11.74], [2.51, 8.54, 11.81], [1.63, 5.71, 11.84], [0.81, 2.83, 11.77], [-5.41, 9.18, 11.62], [-0.44, 7.87, 11.77], [-1.27, 5.04, 11.76], [-3.35, 7.14, 11.83], [-0.85, 3.36, 12.67], [-2.96, 5.45, 12.69], [7.01, 2.57, 12.63], [-4.99, 7.58, 12.82], [4.91, 4.7, 12.72], [4.09, 1.85, 12.76], [-7.02, 9.76, 12.75], [2.88, 6.88, 12.73], [2.03, 4.02, 12.72], [-4.14, 10.47, 12.66], [0.83, 9.03, 12.69], [-0.04, 6.21, 12.71], [-2.1, 8.32, 12.72], [-2.5, 3.8, 14.03], [-4.56, 5.94, 14.09], [5.36, 3.07, 14.05], [-6.62, 8.1, 14.08], [3.29, 5.23, 14.1], [2.45, 2.35, 14.06], [2.05, 10.25, 14.02], [1.22, 7.38, 14.08], [0.39, 4.51, 14.07], [-5.79, 10.94, 14.04], [-0.84, 9.53, 14.07], [-1.67, 6.68, 14.08], [-3.74, 8.82, 14.07], [-1.27, 5.0, 15.25], [-3.31, 7.16, 15.3], [-4.15, 4.27, 15.24], [-5.38, 9.29, 15.29], [-6.21, 6.42, 15.28], [3.7, 3.54, 15.27], [-7.46, 11.45, 15.24], [2.49, 8.6, 15.26], [1.63, 5.71, 15.26], [0.79, 2.83, 15.25], [0.42, 10.73, 15.25], [-0.42, 7.89, 15.27], [-2.51, 10.0, 15.29], [-2.91, 5.47, 16.47], [-4.96, 7.63, 16.5], [4.96, 4.75, 16.46], [-7.04, 9.79, 16.47], [2.88, 6.91, 16.44], [2.05, 4.04, 16.43], [-3.73, 2.62, 16.47], [0.82, 9.07, 16.46], [-0.02, 6.2, 16.43], [-0.85, 3.33, 16.45], [-1.25, 11.21, 16.47], [-2.09, 8.35, 16.5], [-4.15, 10.48, 16.5], [-3.72, 8.85, 1.15], [0.29, 1.88, 1.14], [-1.06, 4.23, 1.16], [-2.39, 6.55, 1.13], [-1.02, 8.86, 1.14], [2.98, 1.84, 1.14], [1.62, 4.18, 1.13], [0.32, 6.57, 1.13], [1.69, 8.86, 1.15], [5.69, 1.86, 1.16], [4.33, 4.16, 1.16], [3.03, 6.5, 1.13], [4.37, 8.85, 1.13], [8.37, 1.88, 1.16], [7.02, 4.19, 1.16], [5.68, 6.5, 1.13], [-2.37, 8.1, 3.31], [1.65, 1.11, 3.32], [0.32, 3.44, 3.32], [-1.01, 5.78, 3.33], [0.31, 8.1, 3.32], [4.33, 1.12, 3.34], [2.99, 3.44, 3.34], [1.66, 5.77, 3.32], [3.0, 8.09, 3.33], [7.02, 1.11, 3.36], [5.68, 3.44, 3.36], [4.34, 5.76, 3.31], [-5.07, 8.08, 3.3], [-1.03, 1.1, 3.33], [-2.36, 3.44, 3.35], [-3.71, 5.76, 3.31], [-1.02, 7.35, 5.52], [-2.38, 9.66, 5.51], [1.66, 2.66, 5.53], [0.32, 5.0, 5.53], [1.66, 7.34, 5.53], [0.3, 9.67, 5.53], [4.35, 2.68, 5.56], [3.01, 5.0, 5.52], [4.34, 7.34, 5.5], [2.99, 9.66, 5.52], [7.04, 2.68, 5.54], [5.7, 5.0, 5.52], [-3.7, 7.31, 5.46], [-5.07, 9.65, 5.51], [-1.02, 2.66, 5.53], [-2.36, 5.01, 5.52], [0.31, 6.57, 7.72], [-1.08, 8.92, 7.74], [3.01, 1.89, 7.8], [1.7, 4.22, 7.72], [3.0, 6.57, 7.7], [1.6, 8.9, 7.7], [5.7, 1.97, 7.73], [4.39, 4.28, 7.72], [5.73, 6.56, 7.65], [4.35, 8.87, 7.75], [8.4, 1.88, 7.73], [-3.64, 4.27, 7.71], [-2.33, 6.57, 7.68], [-3.75, 8.84, 7.59], [0.35, 1.86, 7.72], [-0.98, 4.2, 7.71], [1.67, 5.79, 9.86], [0.11, 8.1, 9.87], [-0.85, 10.7, 10.0], [3.15, 3.58, 9.88], [4.45, 6.09, 9.89], [2.82, 8.16, 9.88], [1.64, 10.52, 9.85], [5.88, 3.83, 9.93], [-3.6, 6.63, 9.91], [-6.46, 10.4, 10.03], [-2.27, 3.42, 9.84], [-1.02, 5.68, 9.87], [-3.14, 9.54, 9.88], [0.47, 3.32, 9.87], [-5.28, 8.34, 9.87]]}, "run_times": ["search for forms and paths on the learned potential PET-MAD, 14 runs (107 to 187 atoms): 2 to 1,199 s each on 8 vCPUs (AMD EPYC, Intel Xeon).", "search for forms and paths on the learned potential PET-MAD, 2 runs (186 to 188 atoms): 5,103 to 6,031 s each on 16 vCPUs (Intel Xeon).", "force constants on the learned potential PET-MAD, from which DFT's optimiser starts, 12 runs (186 to 187 atoms): 75 to 542 s each on 8 vCPUs (AMD EPYC, Intel Xeon).", "r²SCAN relaxations of forms, paths and saddles in the DFT code, 13 runs (186 to 187 atoms): 34 to 243 s each on one H100.", "r²SCAN single point, with a search for lower electronic states, in the DFT code, 17 runs (107 to 187 atoms): 37 to 202 s each on one H100.", "PBEsol stresses of the perfect crystal, for its lattice, in the DFT code (1 atoms): 6 s on 16 vCPUs (AMD EPYC).", "PBEsol single point, with a search for lower electronic states, in the DFT code, 8 runs (107 to 187 atoms): 21 to 68 s each on one H100.", "RPBE stresses of the perfect crystal, for its lattice, in the DFT code (1 atoms): 5 s on 16 vCPUs (AMD EPYC).", "RPBE single point, with a search for lower electronic states, in the DFT code, 8 runs (107 to 187 atoms): 23 to 87 s each on one H100.", "r²SCAN single point, with a search for lower electronic states, in the DFT code (187 atoms): 118 s on one H200.", "PBEsol single point, with a search for lower electronic states, in the DFT code, 2 runs (108 to 187 atoms): 21 to 64 s each on one H200.", "RPBE single point, with a search for lower electronic states, in the DFT code, 2 runs (108 to 187 atoms): 22 to 79 s each on one H200.", "r²SCAN relaxations of forms, paths and saddles in the DFT code, 4 runs (107 to 108 atoms): 342 to 453 s each on 8 vCPUs (AMD EPYC, Intel Xeon)."]}